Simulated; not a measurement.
{"formula": "LuBiO3", "space_group": "C2/c", "property": "band gap", "method": {"name": "HSE06, without phonons or spin–orbit coupling, but for the values that name the coupling", "program": "dft", "known_error": "In our tests on 56 compounds of Tl, Pb or Bi, HSE06 without spin–orbit coupling missed the measured gap by 0.5 eV on average, and was usually too wide."}, "notes": ["The change that spin–orbit coupling makes to the gap is from HSE06 made self-consistent with it.", "In our tests on 16 gaps under 4 eV, HSE06 with the coupling was 0.2 eV narrower than measured on average, and it can be 1 eV narrower in an ionic crystal.", "Coordinates of k are in the reciprocal axes of the conventional cell."], "structure": {"cell": {"a": 10.25, "b": 6.095, "c": 10.459, "beta": 108.45}, "sites": [["Lu", "4c", 0.25, 0.25, 0], ["Lu", "4e", 0, 0.2495, 0.25], ["Bi", "8f", 0.1362, 0.169, 0.6346], ["O", "8f", 0.0774, 0.1712, 0.0792], ["O", "8f", 0.1489, 0.0357, 0.8274], ["O", "8f", 0.1673, 0.4591, 0.368]], "relaxed_in": "r²SCAN", "starting_structure": "a guess, made by putting other elements into another crystal's structure, and relaxing or resizing it with learned potentials"}, "values": {"band_gap_eV": 4.1, "gap_type": "indirect", "valence_top_at": "zone-boundary point k = (0.5, 0.5, −0.5)", "conduction_bottom_at": "zone-boundary point k = (1, 0, 0)", "least_direct_gap_eV": 4.25, "least_direct_gap_at": "zone-boundary point k = (1, 0, 0)", "band_gap_with_spin_orbit_eV": 3.88, "least_direct_gap_with_spin_orbit_eV": 4.01}, "ground_state": {"method": "r²SCAN", "program": "dft", "energy_above_hull_meV_per_atom": 31, "band_gap_eV": 3.33, "band_gap_with_spin_orbit_eV": 3.02, "magnetic_order": "none"}, "run_times": {"this_property": ["HSE06 single point with band energies, 2 runs (20 atoms): 10 s (15 k-points, bands at 3 k-points) and 15 s (18 k-points, bands at 6 k-points) on 16 vCPUs (AMD EPYC).", "HSE06+SOC single point with band energies (20 atoms, 15 k-points, bands at 3 k-points): 2.4 min on 32 vCPUs (AMD EPYC).", "Together these used 83 vCPU-minutes."]}}